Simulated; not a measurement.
{"series": "A free film of a compound in the phase wurtzite (P6₃mc) with (0001) faces, 3 layers of cations thick, in a 2×2 cell, at its crystal's own lattice, with 1 × (N³⁻ added on the polarisation's positive face and N³⁻ taken off on its negative one) in the cell", "what_changes": "the compound", "about": "These values are gathered from the members' own records, and the series may have further members that aren't given here. A pair of members is compared in the methods that have both. The methods disagree on it if two put it in opposite orders, each by more than any stated margin, and it's otherwise too close to tell if one is within that margin. Signs are counted likewise. A percentage is null where the mean size is within the margin. Agreement between methods doesn't show that they're right.", "quantities": [{"quantity": "the mean surface energy of its two faces, in J/m²", "methods_and_checks": ["Single points, in VASP unless another code is named, on r²SCAN+rVV10 structures that the learned potential PET-MAD searched, at 0 K with static nuclei. One-shot HSE06 is HSE06's energy and levels on r²SCAN+rVV10's orbitals, without self-consistency. It hasn't been checked against measurements. A search with twice the effort, from another seed, found a lower form, by over 0.02 J/m², in 3 of 34 films with an ending or moved ions that keep their phase. The largest gain was 0.09 J/m², or 8% of their mean surface energy. The records give the forms so found, but a film with no such start may have missed as much."], "members": [{"member": "AlN", "note": "The gap of the film is closed in r²SCAN+rVV10, so electrons may have moved between its faces or into empty states. Its k-mesh is then too coarse, so its energies and the vacuum's step are unsure, and no band edge is given. Its polar shift is only rough, and can be off by up to 40% of the crystal's. It's taken from its middle cations' bonded anions alone, as the film is too thin or too rearranged for their whole cages.", "r²SCAN+rVV10": 3.581, "r²SCAN": 3.389, "PBEsol": 3.196, "LDA": 3.344}, {"member": "GaN", "note": "The gap of the film is closed in r²SCAN+rVV10, so electrons may have moved between its faces or into empty states. Its k-mesh is then too coarse, so its energies and the vacuum's step are unsure, and no band edge is given. Its polar shift is only rough, and can be off by up to 40% of the crystal's. It's taken from its middle cations' bonded anions alone, as the film is too thin or too rearranged for their whole cages.", "r²SCAN+rVV10": 2.995, "r²SCAN": 2.769, "PBEsol": 2.612, "LDA": 2.807}], "agreement": {"margin": 0.02, "all methods": {"on_each_member's_sign": {"agree": 2, "disagree": 0}, "on_each_pair's_order": {"agree": 1, "disagree": 0}}, "r²SCAN against r²SCAN+rVV10": {"on_each_member's_sign": {"agree": 2, "disagree": 0}, "on_each_pair's_order": {"agree": 1, "disagree": 0}, "mean_difference": -0.209, "mean_absolute_difference_as_percent_of_the_mean_size": 6.4, "mean_absolute_difference_in_changes_between_members_as_percent_of_their_mean_size": 5.8}, "PBEsol against r²SCAN+rVV10": {"on_each_member's_sign": {"agree": 2, "disagree": 0}, "on_each_pair's_order": {"agree": 1, "disagree": 0}, "mean_difference": -0.384, "mean_absolute_difference_as_percent_of_the_mean_size": 11.7, "mean_absolute_difference_in_changes_between_members_as_percent_of_their_mean_size": 0.3}, "LDA against r²SCAN+rVV10": {"on_each_member's_sign": {"agree": 2, "disagree": 0}, "on_each_pair's_order": {"agree": 1, "disagree": 0}, "mean_difference": -0.213, "mean_absolute_difference_as_percent_of_the_mean_size": 6.5, "mean_absolute_difference_in_changes_between_members_as_percent_of_their_mean_size": 8.4}}}, {"quantity": "the film's energy over the compound's usual crystal, in meV per cation", "methods_and_checks": ["Single points, in VASP unless another code is named, on r²SCAN+rVV10 structures that the learned potential PET-MAD searched, at 0 K with static nuclei. One-shot HSE06 is HSE06's energy and levels on r²SCAN+rVV10's orbitals, without self-consistency. It hasn't been checked against measurements. A search with twice the effort, from another seed, found a lower form, by over 0.02 J/m², in 3 of 34 films with an ending or moved ions that keep their phase. The largest gain was 0.09 J/m², or 8% of their mean surface energy. The records give the forms so found, but a film with no such start may have missed as much."], "members": [{"member": "AlN", "note": "The gap of the film is closed in r²SCAN+rVV10, so electrons may have moved between its faces or into empty states. Its k-mesh is then too coarse, so its energies and the vacuum's step are unsure, and no band edge is given. Its polar shift is only rough, and can be off by up to 40% of the crystal's. It's taken from its middle cations' bonded anions alone, as the film is too thin or too rearranged for their whole cages.", "r²SCAN+rVV10": 1241.4, "r²SCAN": 1174.9, "PBEsol": 1107.9, "LDA": 1159.5}, {"member": "GaN", "note": "The gap of the film is closed in r²SCAN+rVV10, so electrons may have moved between its faces or into empty states. Its k-mesh is then too coarse, so its energies and the vacuum's step are unsure, and no band edge is given. Its polar shift is only rough, and can be off by up to 40% of the crystal's. It's taken from its middle cations' bonded anions alone, as the film is too thin or too rearranged for their whole cages.", "r²SCAN+rVV10": 1094.5, "r²SCAN": 1012.1, "PBEsol": 954.6, "LDA": 1026.0}], "agreement": {"margin": 3.0, "all methods": {"on_each_member's_sign": {"agree": 2, "disagree": 0}, "on_each_pair's_order": {"agree": 1, "disagree": 0}}, "r²SCAN against r²SCAN+rVV10": {"on_each_member's_sign": {"agree": 2, "disagree": 0}, "on_each_pair's_order": {"agree": 1, "disagree": 0}, "mean_difference": -74.4, "mean_absolute_difference_as_percent_of_the_mean_size": 6.4, "mean_absolute_difference_in_changes_between_members_as_percent_of_their_mean_size": 10.8}, "PBEsol against r²SCAN+rVV10": {"on_each_member's_sign": {"agree": 2, "disagree": 0}, "on_each_pair's_order": {"agree": 1, "disagree": 0}, "mean_difference": -137.0, "mean_absolute_difference_as_percent_of_the_mean_size": 11.7, "mean_absolute_difference_in_changes_between_members_as_percent_of_their_mean_size": 4.4}, "LDA against r²SCAN+rVV10": {"on_each_member's_sign": {"agree": 2, "disagree": 0}, "on_each_pair's_order": {"agree": 1, "disagree": 0}, "mean_difference": -75.2, "mean_absolute_difference_as_percent_of_the_mean_size": 6.4, "mean_absolute_difference_in_changes_between_members_as_percent_of_their_mean_size": 9.1}}}, {"quantity": "the mean surface stress, in N/m", "methods_and_checks": ["Single points, in VASP unless another code is named, on r²SCAN+rVV10 structures that the learned potential PET-MAD searched, at 0 K with static nuclei. One-shot HSE06 is HSE06's energy and levels on r²SCAN+rVV10's orbitals, without self-consistency. It hasn't been checked against measurements. A search with twice the effort, from another seed, found a lower form, by over 0.02 J/m², in 3 of 34 films with an ending or moved ions that keep their phase. The largest gain was 0.09 J/m², or 8% of their mean surface energy. The records give the forms so found, but a film with no such start may have missed as much."], "members": [{"member": "AlN", "note": "The gap of the film is closed in r²SCAN+rVV10, so electrons may have moved between its faces or into empty states. Its k-mesh is then too coarse, so its energies and the vacuum's step are unsure, and no band edge is given. Its polar shift is only rough, and can be off by up to 40% of the crystal's. It's taken from its middle cations' bonded anions alone, as the film is too thin or too rearranged for their whole cages.", "r²SCAN+rVV10": -0.72}, {"member": "GaN", "note": "The gap of the film is closed in r²SCAN+rVV10, so electrons may have moved between its faces or into empty states. Its k-mesh is then too coarse, so its energies and the vacuum's step are unsure, and no band edge is given. Its polar shift is only rough, and can be off by up to 40% of the crystal's. It's taken from its middle cations' bonded anions alone, as the film is too thin or too rearranged for their whole cages.", "r²SCAN+rVV10": -0.32}]}, {"quantity": "the vacuum's level beside the polarisation's negative face, over that beside its positive one, in eV", "methods_and_checks": ["Single points, in VASP unless another code is named, on r²SCAN+rVV10 structures that the learned potential PET-MAD searched, at 0 K with static nuclei. One-shot HSE06 is HSE06's energy and levels on r²SCAN+rVV10's orbitals, without self-consistency. It hasn't been checked against measurements. A search with twice the effort, from another seed, found a lower form, by over 0.02 J/m², in 3 of 34 films with an ending or moved ions that keep their phase. The largest gain was 0.09 J/m², or 8% of their mean surface energy. The records give the forms so found, but a film with no such start may have missed as much."], "members": [{"member": "AlN", "note": "The gap of the film is closed in r²SCAN+rVV10, so electrons may have moved between its faces or into empty states. Its k-mesh is then too coarse, so its energies and the vacuum's step are unsure, and no band edge is given. Its polar shift is only rough, and can be off by up to 40% of the crystal's. It's taken from its middle cations' bonded anions alone, as the film is too thin or too rearranged for their whole cages.", "r²SCAN+rVV10": 0.14, "r²SCAN": 0.14, "PBEsol": 0.19, "LDA": 0.18}, {"member": "GaN", "note": "The gap of the film is closed in r²SCAN+rVV10, so electrons may have moved between its faces or into empty states. Its k-mesh is then too coarse, so its energies and the vacuum's step are unsure, and no band edge is given. Its polar shift is only rough, and can be off by up to 40% of the crystal's. It's taken from its middle cations' bonded anions alone, as the film is too thin or too rearranged for their whole cages.", "r²SCAN+rVV10": 0.69, "r²SCAN": 0.69, "PBEsol": 0.72, "LDA": 0.74}], "agreement": {"margin": 0.05, "all methods": {"on_each_member's_sign": {"agree": 2, "disagree": 0}, "on_each_pair's_order": {"agree": 1, "disagree": 0}}, "r²SCAN against r²SCAN+rVV10": {"on_each_member's_sign": {"agree": 2, "disagree": 0}, "on_each_pair's_order": {"agree": 1, "disagree": 0}, "mean_difference": 0.0, "mean_absolute_difference_as_percent_of_the_mean_size": 0.0, "mean_absolute_difference_in_changes_between_members_as_percent_of_their_mean_size": 0.0}, "PBEsol against r²SCAN+rVV10": {"on_each_member's_sign": {"agree": 2, "disagree": 0}, "on_each_pair's_order": {"agree": 1, "disagree": 0}, "mean_difference": 0.04, "mean_absolute_difference_as_percent_of_the_mean_size": 9.6, "mean_absolute_difference_in_changes_between_members_as_percent_of_their_mean_size": 3.6}, "LDA against r²SCAN+rVV10": {"on_each_member's_sign": {"agree": 2, "disagree": 0}, "on_each_pair's_order": {"agree": 1, "disagree": 0}, "mean_difference": 0.045, "mean_absolute_difference_as_percent_of_the_mean_size": 10.8, "mean_absolute_difference_in_changes_between_members_as_percent_of_their_mean_size": 1.8}}}, {"quantity": "the polar shift in the film's middle, as a percentage of the crystal's", "methods_and_checks": ["Single points, in VASP unless another code is named, on r²SCAN+rVV10 structures that the learned potential PET-MAD searched, at 0 K with static nuclei. One-shot HSE06 is HSE06's energy and levels on r²SCAN+rVV10's orbitals, without self-consistency. It hasn't been checked against measurements. A search with twice the effort, from another seed, found a lower form, by over 0.02 J/m², in 3 of 34 films with an ending or moved ions that keep their phase. The largest gain was 0.09 J/m², or 8% of their mean surface energy. The records give the forms so found, but a film with no such start may have missed as much."], "members": [{"member": "AlN", "note": "The gap of the film is closed in r²SCAN+rVV10, so electrons may have moved between its faces or into empty states. Its k-mesh is then too coarse, so its energies and the vacuum's step are unsure, and no band edge is given. Its polar shift is only rough, and can be off by up to 40% of the crystal's. It's taken from its middle cations' bonded anions alone, as the film is too thin or too rearranged for their whole cages."}, {"member": "GaN", "note": "The gap of the film is closed in r²SCAN+rVV10, so electrons may have moved between its faces or into empty states. Its k-mesh is then too coarse, so its energies and the vacuum's step are unsure, and no band edge is given. Its polar shift is only rough, and can be off by up to 40% of the crystal's. It's taken from its middle cations' bonded anions alone, as the film is too thin or too rearranged for their whole cages."}]}]}